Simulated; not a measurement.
{"formula": "LaAt3", "space_group": "Cmcm", "property": "relaxed structure and formation energy", "method": {"name": "r²SCAN+rVV10", "program": "our DFT code", "known_error": "On layered crystals in our tests, it missed measured formation enthalpies by 0.08 eV per atom and volumes by 1.9% on average."}, "notes": ["A learned potential took the relaxation's first steps, and DFT finished it. No distortion of lower symmetry was looked for, except any that an order of spins or orbitals brings, so the crystal may be unstable against one.", "The values with spin–orbit coupling rest on a further run, with no atom moved. All the others leave it out. In our tests on six compounds, our DFT code and VASP differed by 0.01 eV per atom on average in the coupling's effect on the formation energy.", "The hull is built from a list of measured and predicted phases of these elements, in the same method. Most of those were relaxed by a learned potential and then loosely by DFT, which in a few left the potential's cell as it was.", "A label such as At1 counts that element's sites, in the structure's order.", "Nearly all the compounds of At from which the hull is built are copies of like elements' compounds, so a missing competing phase is likelier than usual.", "Spin–orbit coupling, left out unless a result names it, is strong in At. In our r²SCAN tests it raised four astatides' formation energies by 0.2 eV per At atom, lowered KAtF₄'s by as much, and narrowed the astatides' gaps by up to 0.9 eV.", "Astatine has no stable isotope, so this crystal is radioactive.", "The gap in r²SCAN+rVV10 is typically 20 to 30% too narrow, by our tests.", "With spin–orbit coupling a gap in r²SCAN+rVV10 is usually too narrow, so it needn't be nearer the real one than the gap without."], "structure": {"cell": {"a": 4.491, "b": 14.499, "c": 10.371}, "sites": [["La", "4c", 0, 0.2427, 0.25], ["At", "4c", 0, 0.5772, 0.25], ["At", "8f", 0, 0.1428, 0.5644]], "relaxed_in": "r²SCAN+rVV10", "before_relaxation": {"source": "a guess, made by putting other elements into another crystal's structure, with its cell estimated from like compounds, by learned potentials and a fit to DFT's volumes", "space_group": "Cmcm", "cell": {"a": 4.488, "b": 15.335, "c": 10.387}, "sites": [["La", "4c", 0, 0.2431, 0.25], ["At", "4c", 0, 0.5828, 0.25], ["At", "8f", 0, 0.1403, 0.5661]]}}, "values": {"formation_energy_eV_per_atom": -1.492, "energy_above_hull_meV_per_atom": 0, "band_gap_eV": 1.77, "gap_is_direct": false, "least_direct_gap_eV": 1.98, "density_g_per_cm3": 7.56, "volume_Å3_per_atom": 42.21, "magnetic_order": "none", "formation_energy_with_spin_orbit_eV_per_atom": -1.351, "band_gap_with_spin_orbit_eV": 1.04, "least_direct_gap_with_spin_orbit_eV": 1.35, "dimensions_of_bonding": 2, "is_polar": false, "nearest_neighbours_Å": {"La–At": 3.29}, "neighbours": {"La": "8 At (2 at 3.29, 4 at 3.39 and 2 at 3.57 Å)", "At1": "2 La at 3.29 Å (86° apart)", "At2": "3 La (2 at 3.39 and 1 at 3.57 Å)"}, "lowest_mixture_of_other_formulas": [{"formula": "La2At5", "space_group": "P2_1/m", "share_of_atoms": 0.583, "formation_energy_eV_per_atom": -1.449, "structure_is_by_analogy": true}, {"formula": "LaAt4", "space_group": "P-1", "share_of_atoms": 0.417, "formation_energy_eV_per_atom": -1.166, "structure_is_by_analogy": true}], "energy_above_that_mixture_meV_per_atom": -161}, "notes_on_the_results": {"notes": ["The strongest bonds, judged by their lengths, form layers, and the shortest contact between those is At–At at 4.35 Å.", "The formation energy is relative to double hcp La and solid At₂ (a calculated form, as the solid has never been made).", "Another structure of this formula, one built by analogy with a form of LaBr₃, in space group P6_3/m, lies 26 meV per atom above the crystal.", "The relaxed crystal is itself among the listed phases, one built by analogy with a form of LaI₃.", "No moments survive from a start with parallel spins.", "The band gap is indirect, from Γ to the zone-boundary point k = (0, 1, 0). The least direct gap lies at a point near k = (0, 0.49, 0). Here k is in the reciprocal axes of the conventional cell."]}, "run_times": {"relaxation_and_ground_state": ["The learned potential PET-MAD, first guess at the structure, which DFT may not use (8 atoms): 12 s on 4 vCPUs (AMD EPYC).", "Our DFT code, r²SCAN+rVV10 single point, 2 runs (8 atoms): 41 s (24 k-points) and 71 s (45 k-points, spin-polarised) on 4 vCPUs (Intel Xeon).", "Our DFT code, r²SCAN+rVV10 relaxation, unconverged (8 atoms, 45 k-points, 31 steps): 11 min on 4 vCPUs (Intel Xeon).", "Our DFT code, r²SCAN+rVV10 relaxation (8 atoms, 45 k-points, 2 steps): 67 s on 4 vCPUs (Intel Xeon).", "Our DFT code, r²SCAN+rVV10 relaxation (8 atoms, 120 k-points, 6 steps): 58 s on 16 vCPUs (Intel Xeon).", "Our DFT code, r²SCAN+rVV10 single point with band energies (8 atoms, 45 k-points, bands at 62 k-points): 30 s on 16 vCPUs (Intel Xeon).", "Our DFT code, r²SCAN+rVV10 single point with band energies, 2 runs (8 atoms, 45 k-points): 41 s (bands at 18 k-points) and 51 s (bands at 14 k-points) on 4 vCPUs (Intel Xeon).", "Our DFT code, r²SCAN+rVV10+SOC single point with band energies, 2 runs (8 atoms, 24 k-points): 79 s (bands at 14 k-points) and 6.9 min (with a search for the band edges over many further k-points) on 16 vCPUs (Intel Xeon).", "Together these used 3.6 vCPU-hours."]}}